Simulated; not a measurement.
{"formula": "Fr2CaAt4", "space_group": "I4/mmm", "property": "effective masses", "method": {"name": "r²SCAN+rVV10 without spin–orbit coupling or phonons, as the bare bands' conductivity masses, averaged over each edge's carriers at 300 K", "program": "The DFT code and BoltzTraP2 26.3.1"}, "notes": ["A carrier's mass is the harmonic mean over directions.", "The distance to the next band is the least at one k-point, among the states within 0.1 eV of the edge.", "Spin–orbit coupling on its heavy atoms can change the masses markedly.", "Coordinates of k are in the reciprocal axes of the conventional cell.", "The remaining notes are on the crystal's structure and ground state.", "Nearly all the compounds of At and Fr from which the hull is built are copies of like elements' compounds, so a missing competing phase is likelier than usual.", "Spin–orbit coupling, left out unless a result names it, is strong in At. In our r²SCAN tests it raised four astatides' formation energies by 0.2 eV per At atom, lowered KAtF₄'s by as much, and narrowed the astatides' gaps by up to 0.9 eV.", "The gap in r²SCAN+rVV10 is typically 20 to 30% too narrow, by our tests.", "With spin–orbit coupling a gap in r²SCAN+rVV10 is usually too narrow, so it needn't be nearer the real one than the gap without."], "caution": "Some of these results are doubtful; see the notes after them.", "values": {"electron_mass_mₑ": 0.26, "electron_density_of_states_mass_mₑ": 0.26, "effective_density_of_conduction_states_at_300_K_per_cm3": 3.2e+18, "conduction_bottom_at": "Γ", "distance_to_the_next_conduction_band_eV": 0.44, "hole_mass_mₑ": 3.0, "hole_masses_by_direction_mₑ": {"in the ab plane": 4.5, "along c": 1.9}, "hole_density_of_states_mass_mₑ": 4.4, "effective_density_of_valence_states_at_300_K_per_cm3": 2.3e+20, "valence_top_at": "zone-boundary point k = (0.5, 0.5, 0)", "distance_to_the_next_valence_band_eV": 0.01}, "structure": {"cell": {"a": 6.226, "c": 19.771}, "sites": [["Fr", "4e", 0, 0, 0.3604], ["Ca", "2a", 0, 0, 0], ["At", "4c", 0, 0.5, 0], ["At", "4e", 0, 0, 0.1624]], "relaxed_in": "r²SCAN+rVV10", "starting_structure": "a guess, made by putting other elements into another crystal's structure, with its cell estimated from like compounds, by learned potentials and a fit to DFT's volumes"}, "ground_state": {"method": "r²SCAN+rVV10", "program": "dft", "energy_above_hull_meV_per_atom": 33, "magnetic_order": "none"}, "notes_on_the_results": {"notes": ["With spin–orbit coupling the valence top is at Γ, so the holes' masses may differ from these."], "on_the_method": {"known_error": "We have no test on bands as narrow as its holes', whose masses depend strongly on the functional, and whose real carriers often hop as small polarons."}}, "run_times": {"this_property": ["r²SCAN+rVV10 single point with band energies (7 atoms, 32 k-points, bands at 20 k-points): 45 s on 4 vCPUs (Intel Xeon).", "r²SCAN+rVV10 single point with band energies, 5 runs (7 atoms, 32 k-points): from 25 s (bands at 97 k-points) to 66 s (bands at 320 k-points) on 16 vCPUs (Intel Xeon), summing to 3.6 min.", "BoltzTraP2, band interpolation and Boltzmann transport (7 atoms, 6 bands, 397 irreducible k-points): 12 s on 4 vCPUs (Intel Xeon).", "Together these used 62 vCPU-minutes."]}}